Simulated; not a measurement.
{"material": "Pnnm CaBr₂(100) on P6₃/mmc MoS₂(0001)", "family": "junctions of semiconductors and insulators", "design": {"substrate": "MoS2", "film": "CaBr2", "fit": 1}, "method": "One abrupt interface between two stoichiometric slabs in vacuum, at 0 K, with the film strained to the substrate. Indices are on the axes of each space group's standard setting. Each crystal was relaxed beforehand in r²SCAN+rVV10 in VASP. The learned potential PET-MAD ranked its faces and endings, and with D3 chose the arrangement, and but for magnetic metals and some other magnets set the film's thinning and inner displacements and each slab's far face, which DFT holds as they are. r²SCAN+rVV10 in our DFT code (PAW, 480 eV, dipole correction) relaxed up to 6 Å on each side of the interface, and the same atoms of each slab alone, for up to three pairs of endings. The values are those of the pair with the highest work of separation less the cost of its two cuts, which is the potential's less what the bare slabs gain in DFT. Band edges are those of the unstrained bulk crystals in HSE06, plus any spin–orbit shift from r²SCAN in VASP, lined up by the atoms' potentials in each slab's middle, and followed to the interface along any field there.", "check_against_measurements": {"summary": "The valence offsets were compared with published measurements on 103 pairs, whatever face was measured, and the conduction offsets on 40, many of them derived from measured gaps. They were 0.91 and 0.93 eV off (root mean square). Half of the valence offsets were within 0.38 eV, but 19 missed by over 1 eV, and the worst by 3.9 eV. Sorted afterwards, those with a face that is said to be made neutral by a partly filled plane, or with a warning of a field, did no better than predicting no change, and those with a gap of over 6 eV were about 1.2 eV off. The work and the dipole are unchecked. About a fifth of the library was added after this comparison: most of its magnets, ordered alloys and semimetals, every crystal of over 24 atoms, and those with Pr, Nd or a noble gas.", "properties": {"valence offset": {"bar": "missed, with a mean error in a change of 0.92 eV, against a bar of 0.35 and 1.76 for predicting no change", "least_change_taken_as_resolved": "0.95 eV"}, "conduction offset": {"bar": "missed, with a mean error in a change of 0.70 eV, against a bar of 0.35 and 1.42 for predicting no change", "least_change_taken_as_resolved": "0.95 eV"}}}, "warnings": ["Nothing tests how far the two crystals would react in time, or whether this interface could be grown. Other faces, endings or oxygen contents can give very different values."], "substrate": {"formula": "MoS2", "space_group": "P6_3/mmc", "lattice_lengths_A": [3.175, 3.175, 12.402], "face": "(0001)", "cells_in_the_ending": 1, "outer_planes_before_relaxing": "S, Mo at 1.6 Å", "on_the_relaxed_bare_face": "each element's outermost atom lies at a depth of 0.0 Å for S and 1.6 Å for Mo", "hse06_gap_eV": 1.45, "r2scan_rvv10_gap_without_spin_orbit_coupling_eV": 1.01, "spin_orbit_coupling_included": true, "bare_ionisation_energy_eV": 5.73, "bare_electron_affinity_eV": 4.29}, "film": {"formula": "CaBr2", "space_group": "Pnnm", "lattice_lengths_A": [6.596, 6.896, 4.333], "face": "(100)", "cells_in_the_ending": 1, "outer_planes_before_relaxing": "Br, Ca at 1.5 Å, Br at 3.0 Å", "on_the_relaxed_bare_face": "each element's outermost atom lies at a depth of 0.0 Å for Br and 1.7 Å for Ca", "note": "The lattice lengths are the unstrained crystal's, and the bare levels the strained film's.", "hse06_gap_eV": 5.89, "r2scan_rvv10_gap_without_spin_orbit_coupling_eV": 5.06, "spin_orbit_coupling_included": true, "bare_ionisation_energy_eV": 8.51, "bare_electron_affinity_eV": 2.62}, "fit": "4 cells of CaBr₂(100) on 14 of MoS₂(0001), with [012] along [01-10], in 122.2 Å² and 240 atoms; the film is strained by +3.4% and −1.1% in the plane and −1.3% along its normal", "values": {"valence_offset_eV": -2.66, "conduction_offset_eV": 1.77, "work_of_separation_J_per_m2": 0.13, "shortest_distance_across_A": 3.43, "interface_dipole_eV": 0.11, "alignment": "straddling (type I), with the lower conduction edge in MoS₂ and the higher valence edge in MoS₂"}, "standard_errors": {}, "definitions": {"valence_offset_eV": "The film's valence edge less the substrate's.", "conduction_offset_eV": "The film's conduction edge less the substrate's.", "work_of_separation_J_per_m2": "The energy to part the interface into two relaxed slabs, with the film still strained.", "shortest_distance_across_A": "The shortest distance between an atom of the substrate and one of the film.", "interface_dipole_eV": "How far joining raises the film's levels against the substrate's, from where a common vacuum level puts them."}, "search": ["the learned potential PET-MAD, with D3's dispersion, relaxed 32 placings, and has a work of separation of 0.12 J/m² for this one", "MoS₂ ends, before relaxing and in one cell of its face, in S, Mo at 1.6 Å", "CaBr₂ ends, before relaxing and in one cell of its face, in Br, Ca at 1.5 Å, Br at 3.0 Å"], "other_endings": [], "bonding": "shortest distance across 3.43 Å (Br–S, the film's atom first); contacts within 1.17 times their covalent radii and 0.7 Å of both atoms' shortest: none", "structure": {"cell_A": [[-9.524, -5.499, 0.0], [3.175, -10.998, 0.0], [0.0, 0.0, 57.6]], "symbols": "S Mo S S Mo S S Mo S S Mo S S Mo S S Mo S S Mo S S Mo S S Mo S S Mo S S Mo S S Mo S S Mo S S Mo S S Mo S S Mo S S Mo S S Mo S S Mo S S Mo S S Mo S S Mo S S Mo S S Mo S S Mo S S Mo S S Mo S S Mo S S Mo S S Mo S S Mo S S Mo S S Mo S S Mo S S Mo S S Mo S S Mo S S Mo S S Mo S S Mo S S Mo S S Mo S S Mo S S Mo S S Mo S S Mo S S Mo S S Mo S S Mo S S Mo S S Mo S S Mo S S Mo S S Mo S S Mo S S Mo S Br Ca Br Br Ca Br Br Ca Br Br Ca Br Br Ca Br Br Ca Br Br Ca Br Br Ca Br Br Ca Br Br Ca Br Br Ca Br Br Ca Br Br Ca Br Br Ca Br Br Ca Br Br Ca Br Br Ca Br Br Ca Br Br Ca Br Br Ca Br Br Ca Br Br Ca Br Br Ca Br Br Ca Br", "substrate_atoms": 168, "positions_from_the_learned_potential_A": [[-3.18, -12.83, 6.65], [-4.76, -11.91, 8.21], [-3.18, -12.83, 9.76], [-4.76, -11.91, 12.81], [-3.17, -12.83, 14.37], [-4.76, -11.91, 15.93], [-3.17, -12.83, 19.02], [-4.76, -11.91, 20.57], [-3.17, -12.83, 22.13], [-4.77, -11.91, 25.17], [-3.17, -12.83, 26.71], [-4.75, -11.92, 28.28], [-4.76, -10.08, 6.65], [-6.35, -9.16, 8.21], [-4.76, -10.08, 9.76], [-6.35, -9.16, 12.81], [-4.76, -10.08, 14.37], [-6.35, -9.16, 15.93], [-4.76, -10.08, 19.02], [-6.35, -9.16, 20.57], [-4.76, -10.08, 22.13], [-6.35, -9.17, 25.18], [-4.76, -10.08, 26.73], [-6.35, -9.17, 28.29], [-6.35, -7.33, 6.65], [-7.94, -6.42, 8.21], [-6.35, -7.33, 9.76], [-7.94, -6.42, 12.81], [-6.35, -7.33, 14.37], [-7.94, -6.42, 15.93], [-6.35, -7.33, 19.02], [-7.94, -6.42, 20.57], [-6.35, -7.33, 22.13], [-7.94, -6.42, 25.17], [-6.35, -7.34, 26.74], [-7.93, -6.41, 28.29], [-1.59, -10.08, 6.65], [-3.18, -9.16, 8.21], [-1.59, -10.08, 9.76], [-3.17, -9.16, 12.81], [-1.59, -10.08, 14.37], [-3.17, -9.16, 15.93], [-1.59, -10.08, 19.02], [-3.17, -9.16, 20.57], [-1.59, -10.08, 22.13], [-3.17, -9.17, 25.17], [-1.58, -10.09, 26.73], [-3.17, -9.16, 28.29], [-3.18, -7.33, 6.65], [-4.76, -6.42, 8.21], [-3.18, -7.33, 9.76], [-4.76, -6.42, 12.81], [-3.17, -7.33, 14.37], [-4.76, -6.42, 15.93], [-3.17, -7.33, 19.02], [-4.76, -6.42, 20.57], [-3.17, -7.33, 22.13], [-4.76, -6.42, 25.17], [-3.17, -7.34, 26.73], [-4.76, -6.41, 28.29], [-4.76, -4.58, 6.65], [-3.18, -14.66, 8.21], [-4.76, -4.58, 9.76], [-6.35, -3.67, 12.81], [-4.76, -4.58, 14.37], [-6.35, -3.67, 15.93], [-4.76, -4.58, 19.02], [-6.35, -3.67, 20.57], [-4.76, -4.58, 22.13], [-6.35, -3.67, 25.16], [-4.76, -4.59, 26.72], [-3.17, -14.66, 28.26], [1.59, -10.08, 6.65], [-0.0, -9.16, 8.21], [1.59, -10.08, 9.76], [0.0, -9.16, 12.81], [1.59, -10.08, 14.37], [0.0, -9.16, 15.93], [1.59, -10.08, 19.02], [0.0, -9.16, 20.57], [1.59, -10.08, 22.13], [0.0, -9.17, 25.18], [1.59, -10.08, 26.74], [0.0, -9.17, 28.3], [-0.0, -7.33, 6.65], [-1.59, -6.42, 8.21], [-0.0, -7.33, 9.76], [-1.59, -6.42, 12.81], [0.0, -7.33, 14.37], [-1.59, -6.42, 15.93], [0.0, -7.33, 19.02], [-1.59, -6.42, 20.57], [0.0, -7.33, 22.13], [-1.58, -6.42, 25.17], [0.0, -7.34, 26.74], [-1.6, -6.41, 28.28], [-1.59, -4.58, 6.65], [-3.18, -3.67, 8.21], [-1.59, -4.58, 9.76], [-3.17, -3.67, 12.81], [-1.59, -4.58, 14.37], [-3.17, -3.67, 15.93], [-1.59, -4.58, 19.02], [-3.17, -3.67, 20.57], [-1.59, -4.58, 22.13], [-3.17, -3.67, 25.17], [-1.59, -4.59, 26.72], [-3.18, -3.67, 28.28], [-0.0, -12.83, 6.65], [-1.59, -11.91, 8.21], [-0.0, -12.83, 9.76], [-1.59, -11.91, 12.81], [0.0, -12.83, 14.37], [-1.59, -11.91, 15.93], [0.0, -12.83, 19.02], [-1.59, -11.91, 20.57], [0.0, -12.83, 22.13], [-1.58, -11.91, 25.16], [-3.17, -1.84, 26.72], [-1.59, -11.93, 28.27], [-6.35, -12.83, 6.65], [1.59, -6.42, 8.21], [-6.35, -12.83, 9.76], [1.59, -6.42, 12.81], [-6.35, -12.83, 14.37], [1.59, -6.42, 15.93], [-6.35, -12.83, 19.02], [1.59, -6.42, 20.57], [-6.35, -12.83, 22.13], [1.59, -6.42, 25.18], [-6.35, -12.83, 26.73], [1.6, -6.41, 28.29], [-7.94, -10.08, 6.65], [-0.0, -3.67, 8.21], [-7.94, -10.08, 9.76], [0.0, -3.67, 12.81], [-7.94, -10.08, 14.37], [0.0, -3.67, 15.93], [-7.94, -10.08, 19.02], [0.0, -3.67, 20.57], [-7.94, -10.08, 22.13], [0.0, -3.67, 25.17], [-7.94, -10.09, 26.73], [-0.01, -3.68, 28.29], [-0.0, -1.83, 6.65], [1.59, -11.91, 8.21], [-0.0, -1.83, 9.76], [-1.59, -0.92, 12.81], [0.0, -1.83, 14.37], [-1.59, -0.92, 15.93], [0.0, -1.83, 19.02], [-1.59, -0.92, 20.57], [0.0, -1.83, 22.13], [-1.58, -0.92, 25.18], [0.0, -1.84, 26.74], [-1.59, -0.92, 28.29], [-4.76, -15.58, 6.65], [-6.35, -14.66, 8.21], [-4.76, -15.58, 9.76], [-6.35, -14.66, 12.81], [-4.76, -15.58, 14.37], [-6.35, -14.66, 15.93], [-4.76, -15.58, 19.02], [-6.35, -14.66, 20.57], [-4.76, -15.58, 22.13], [-6.35, -14.66, 25.17], [-7.94, -4.59, 26.72], [-6.34, -14.66, 28.29], [-3.91, -7.68, 50.95], [-4.22, -9.93, 49.28], [-2.35, -8.3, 47.69], [-6.38, -8.93, 47.67], [-6.53, -6.48, 46.05], [-2.05, -10.86, 44.59], [-4.43, -7.41, 44.27], [-4.13, -9.93, 42.8], [-2.25, -8.33, 41.33], [-6.22, -9.03, 41.01], [-6.52, -6.51, 39.54], [-2.05, -10.86, 38.08], [-4.43, -7.41, 37.76], [-4.13, -9.91, 36.31], [-2.22, -8.29, 34.87], [-6.08, -9.04, 34.38], [-6.61, -6.45, 33.03], [-1.99, -10.86, 31.58], [-5.5, -11.8, 50.95], [-5.8, -14.06, 49.28], [-3.94, -12.42, 47.69], [1.56, -7.55, 47.67], [1.41, -5.11, 46.05], [-6.82, -3.99, 44.59], [-6.02, -11.54, 44.27], [-5.72, -14.06, 42.8], [-3.83, -12.45, 41.33], [1.72, -7.65, 41.01], [1.42, -5.13, 39.54], [-6.82, -3.99, 38.08], [-6.02, -11.54, 37.76], [-5.72, -14.04, 36.31], [-3.78, -12.43, 34.89], [1.86, -7.67, 34.39], [1.36, -5.08, 33.0], [-6.83, -4.03, 31.63], [2.44, -10.43, 50.95], [-1.04, -1.69, 49.28], [-8.7, -5.55, 47.69], [-0.03, -11.68, 47.67], [-0.18, -9.23, 46.05], [-8.4, -8.11, 44.59], [1.92, -10.16, 44.27], [-0.96, -1.68, 42.8], [-8.6, -5.58, 41.33], [0.13, -11.78, 41.01], [-0.17, -9.26, 39.54], [-8.4, -8.11, 38.08], [1.92, -10.16, 37.76], [-0.96, -1.67, 36.3], [-8.56, -5.57, 34.89], [0.31, -11.84, 34.29], [-0.26, -9.21, 33.04], [-8.14, -8.22, 31.47], [-2.33, -3.55, 50.95], [-2.63, -5.81, 49.28], [-0.76, -4.17, 47.69], [-4.79, -4.8, 47.67], [-1.77, -13.35, 46.05], [-0.47, -6.74, 44.59], [-2.84, -3.29, 44.27], [-2.55, -5.81, 42.8], [-0.66, -4.2, 41.33], [-4.63, -4.9, 41.01], [-1.76, -13.38, 39.54], [-0.47, -6.74, 38.08], [-2.84, -3.29, 37.76], [-2.55, -5.78, 36.3], [-0.61, -4.18, 34.85], [-4.43, -4.92, 34.27], [-1.89, -13.31, 32.97], [-0.21, -6.86, 31.5]], "relaxed_positions_A": [[-3.18, -12.83, 6.65], [-4.76, -11.91, 8.21], [-3.18, -12.83, 9.76], [-4.76, -11.91, 12.81], [-3.17, -12.83, 14.37], [-4.76, -11.91, 15.93], [-3.17, -12.83, 19.02], [-4.76, -11.91, 20.57], [-3.17, -12.83, 22.13], [-4.77, -11.91, 25.17], [-3.17, -12.83, 26.71], [-4.75, -11.92, 28.28], [-4.76, -10.08, 6.65], [-6.35, -9.16, 8.21], [-4.76, -10.08, 9.76], [-6.35, -9.16, 12.81], [-4.76, -10.08, 14.37], [-6.35, -9.16, 15.93], [-4.76, -10.08, 19.02], [-6.35, -9.16, 20.57], [-4.76, -10.08, 22.13], [-6.35, -9.17, 25.18], [-4.76, -10.08, 26.73], [-6.35, -9.17, 28.29], [-6.35, -7.33, 6.65], [-7.94, -6.42, 8.21], [-6.35, -7.33, 9.76], [-7.94, -6.42, 12.81], [-6.35, -7.33, 14.37], [-7.94, -6.42, 15.93], [-6.35, -7.33, 19.02], [-7.94, -6.42, 20.57], [-6.35, -7.33, 22.13], [-7.94, -6.42, 25.17], [-6.35, -7.34, 26.74], [-7.93, -6.41, 28.29], [-1.59, -10.08, 6.65], [-3.18, -9.16, 8.21], [-1.59, -10.08, 9.76], [-3.17, -9.16, 12.81], [-1.59, -10.08, 14.37], [-3.17, -9.16, 15.93], [-1.59, -10.08, 19.02], [-3.17, -9.16, 20.57], [-1.59, -10.08, 22.13], [-3.17, -9.17, 25.17], [-1.58, -10.09, 26.73], [-3.17, -9.16, 28.29], [-3.18, -7.33, 6.65], [-4.76, -6.42, 8.21], [-3.18, -7.33, 9.76], [-4.76, -6.42, 12.81], [-3.17, -7.33, 14.37], [-4.76, -6.42, 15.93], [-3.17, -7.33, 19.02], [-4.76, -6.42, 20.57], [-3.17, -7.33, 22.13], [-4.76, -6.42, 25.17], [-3.17, -7.34, 26.73], [-4.76, -6.41, 28.29], [-4.76, -4.58, 6.65], [-3.18, -14.66, 8.21], [-4.76, -4.58, 9.76], [-6.35, -3.67, 12.81], [-4.76, -4.58, 14.37], [-6.35, -3.67, 15.93], [-4.76, -4.58, 19.02], [-6.35, -3.67, 20.57], [-4.76, -4.58, 22.13], [-6.35, -3.67, 25.16], [-4.76, -4.59, 26.72], [-3.17, -14.66, 28.26], [1.59, -10.08, 6.65], [-0.0, -9.16, 8.21], [1.59, -10.08, 9.76], [0.0, -9.16, 12.81], [1.59, -10.08, 14.37], [0.0, -9.16, 15.93], [1.59, -10.08, 19.02], [0.0, -9.16, 20.57], [1.59, -10.08, 22.13], [0.0, -9.17, 25.18], [1.59, -10.08, 26.74], [0.0, -9.17, 28.3], [-0.0, -7.33, 6.65], [-1.59, -6.42, 8.21], [-0.0, -7.33, 9.76], [-1.59, -6.42, 12.81], [0.0, -7.33, 14.37], [-1.59, -6.42, 15.93], [0.0, -7.33, 19.02], [-1.59, -6.42, 20.57], [0.0, -7.33, 22.13], [-1.58, -6.42, 25.17], [0.0, -7.34, 26.74], [-1.6, -6.41, 28.28], [-1.59, -4.58, 6.65], [-3.18, -3.67, 8.21], [-1.59, -4.58, 9.76], [-3.17, -3.67, 12.81], [-1.59, -4.58, 14.37], [-3.17, -3.67, 15.93], [-1.59, -4.58, 19.02], [-3.17, -3.67, 20.57], [-1.59, -4.58, 22.13], [-3.17, -3.67, 25.17], [-1.59, -4.59, 26.72], [-3.18, -3.67, 28.28], [-0.0, -12.83, 6.65], [-1.59, -11.91, 8.21], [-0.0, -12.83, 9.76], [-1.59, -11.91, 12.81], [0.0, -12.83, 14.37], [-1.59, -11.91, 15.93], [0.0, -12.83, 19.02], [-1.59, -11.91, 20.57], [0.0, -12.83, 22.13], [-1.58, -11.91, 25.16], [-3.17, -1.84, 26.72], [-1.59, -11.93, 28.27], [-6.35, -12.83, 6.65], [1.59, -6.42, 8.21], [-6.35, -12.83, 9.76], [1.59, -6.42, 12.81], [-6.35, -12.83, 14.37], [1.59, -6.42, 15.93], [-6.35, -12.83, 19.02], [1.59, -6.42, 20.57], [-6.35, -12.83, 22.13], [1.59, -6.42, 25.18], [-6.35, -12.83, 26.73], [1.6, -6.41, 28.29], [-7.94, -10.08, 6.65], [-0.0, -3.67, 8.21], [-7.94, -10.08, 9.76], [0.0, -3.67, 12.81], [-7.94, -10.08, 14.37], [0.0, -3.67, 15.93], [-7.94, -10.08, 19.02], [0.0, -3.67, 20.57], [-7.94, -10.08, 22.13], [0.0, -3.67, 25.17], [-7.94, -10.09, 26.73], [-0.01, -3.68, 28.29], [-0.0, -1.83, 6.65], [1.59, -11.91, 8.21], [-0.0, -1.83, 9.76], [-1.59, -0.92, 12.81], [0.0, -1.83, 14.37], [-1.59, -0.92, 15.93], [0.0, -1.83, 19.02], [-1.59, -0.92, 20.57], [0.0, -1.83, 22.13], [-1.58, -0.92, 25.18], [0.0, -1.84, 26.74], [-1.59, -0.92, 28.29], [-4.76, -15.58, 6.65], [-6.35, -14.66, 8.21], [-4.76, -15.58, 9.76], [-6.35, -14.66, 12.81], [-4.76, -15.58, 14.37], [-6.35, -14.66, 15.93], [-4.76, -15.58, 19.02], [-6.35, -14.66, 20.57], [-4.76, -15.58, 22.13], [-6.35, -14.66, 25.17], [-7.94, -4.59, 26.72], [-6.34, -14.66, 28.29], [-3.91, -7.68, 50.95], [-4.22, -9.93, 49.28], [-2.35, -8.3, 47.69], [-6.38, -8.93, 47.67], [-6.53, -6.48, 46.05], [-2.05, -10.86, 44.59], [-4.43, -7.41, 44.27], [-4.13, -9.93, 42.8], [-2.25, -8.33, 41.33], [-6.22, -9.03, 41.01], [-6.52, -6.51, 39.54], [-2.05, -10.86, 38.08], [-4.43, -7.41, 37.76], [-4.13, -9.91, 36.31], [-2.22, -8.29, 34.87], [-6.08, -9.04, 34.38], [-6.61, -6.45, 33.03], [-1.99, -10.86, 31.58], [-5.5, -11.8, 50.95], [-5.8, -14.06, 49.28], [-3.94, -12.42, 47.69], [1.56, -7.55, 47.67], [1.41, -5.11, 46.05], [-6.82, -3.99, 44.59], [-6.02, -11.54, 44.27], [-5.72, -14.06, 42.8], [-3.83, -12.45, 41.33], [1.72, -7.65, 41.01], [1.42, -5.13, 39.54], [-6.82, -3.99, 38.08], [-6.02, -11.54, 37.76], [-5.72, -14.04, 36.31], [-3.78, -12.43, 34.89], [1.86, -7.67, 34.39], [1.36, -5.08, 33.0], [-6.83, -4.03, 31.63], [2.44, -10.43, 50.95], [-1.04, -1.69, 49.28], [-8.7, -5.55, 47.69], [-0.03, -11.68, 47.67], [-0.18, -9.23, 46.05], [-8.4, -8.11, 44.59], [1.92, -10.16, 44.27], [-0.96, -1.68, 42.8], [-8.6, -5.58, 41.33], [0.13, -11.78, 41.01], [-0.17, -9.26, 39.54], [-8.4, -8.11, 38.08], [1.92, -10.16, 37.76], [-0.96, -1.67, 36.3], [-8.56, -5.57, 34.89], [0.31, -11.84, 34.29], [-0.26, -9.21, 33.04], [-8.14, -8.22, 31.47], [-2.33, -3.55, 50.95], [-2.63, -5.81, 49.28], [-0.76, -4.17, 47.69], [-4.79, -4.8, 47.67], [-1.77, -13.35, 46.05], [-0.47, -6.74, 44.59], [-2.84, -3.29, 44.27], [-2.55, -5.81, 42.8], [-0.66, -4.2, 41.33], [-4.63, -4.9, 41.01], [-1.76, -13.38, 39.54], [-0.47, -6.74, 38.08], [-2.84, -3.29, 37.76], [-2.55, -5.78, 36.3], [-0.61, -4.18, 34.85], [-4.43, -4.92, 34.27], [-1.89, -13.31, 32.97], [-0.21, -6.86, 31.5]], "largest_force_eV_per_A": 0.078}, "run_times": ["structure search with the learned potential PET-MAD and D3 (240 atoms): 394 s on 16 vCPUs (AMD EPYC).", "r²SCAN+rVV10 potentials and edges of a bulk crystal in our DFT code, 2 runs (6 atoms): 4 to 5 s each on 16 vCPUs (AMD EPYC, Intel Xeon).", "HSE06 band edges of a bulk crystal in our DFT code, 2 runs (6 atoms): 6 to 7 s each on 16 vCPUs (AMD EPYC).", "r²SCAN+rVV10 relaxation of a slab in our DFT code, 3 runs (72 to 240 atoms): 24 to 233 s each on 16 vCPUs (AMD EPYC, Intel Xeon).", "r²SCAN+rVV10 single point of a slab in our DFT code, 3 runs (72 to 240 atoms): 31 to 688 s each on 16 vCPUs (Intel Xeon)."]}